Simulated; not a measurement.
{"series": "Diffusion of In in place of Co, with one Co vacancy, along grain boundaries of CoAl (CsCl type)", "what_changes": "the boundary", "about": "These values are gathered from the members' own records, and the series may have further members that aren't given here. A pair of members is compared in the methods that have both. The methods disagree on it if two put it in opposite orders, each by more than any stated margin, and it's otherwise too close to tell if one is within that margin. Signs are counted likewise. A percentage is null where the mean size is within the margin. Agreement between methods doesn't show that they're right.", "quantities": [{"quantity": "migration barrier in the easiest direction, in eV", "methods_and_checks": ["Each migration barrier counts from the lowest state in its own cell, so a boundary that binds the mover can have a higher one than the crystal and still carry more. A migration barrier leaves out the cost of forming the defect. Antisites weren't sought beside a guest, while one of the host's own defects stands for any small group that was found with that atom less or more. Too few measurements could be compared to pass or fail our migration barriers in conducting compounds. The mean error of r²SCAN was 1.56 eV for 3 loosely measured activation energies of guests in films of TiN (205% of their size, with all of ours too high). Such measurements disagree widely, and a film may have open gaps between its grains."], "members": [{"member": "Σ3 (112)[1-10] symmetric tilt boundary"}, {"member": "Σ5 (310)[001] symmetric tilt boundary"}]}, {"quantity": "segregation energy of the lowest state, in eV (negative where it's bound)"}, {"quantity": "migration barrier in the easiest direction less the perfect crystal's, in eV"}, {"quantity": "activation energy of that mover's dilute flux in the easiest direction less the perfect crystal's, in eV (with the segregation energy counted)", "methods_and_checks": ["Each migration barrier counts from the lowest state in its own cell, so a boundary that binds the mover can have a higher one than the crystal and still carry more. A migration barrier leaves out the cost of forming the defect. Antisites weren't sought beside a guest, while one of the host's own defects stands for any small group that was found with that atom less or more. Too few measurements could be compared to pass or fail our migration barriers in conducting compounds. The mean error of r²SCAN was 1.56 eV for 3 loosely measured activation energies of guests in films of TiN (205% of their size, with all of ours too high). Such measurements disagree widely, and a film may have open gaps between its grains."], "members": [{"member": "Σ3 (112)[1-10] symmetric tilt boundary"}, {"member": "Σ5 (310)[001] symmetric tilt boundary"}]}]}